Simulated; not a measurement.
{"subject": "Diffusion of the Ti interstitial along the coincidence interface of C54 TiSi2(001) with Si-terminated 3C-SiC(111)", "series": ["Interstitials diffusing along the coincidence interface of C54 TiSi2(001) with Si-terminated 3C-SiC(111), in which the moving element changes", "Diffusion of the Ti interstitial along interfaces of TiSi2 (C54), in which the liner or cap changes"], "method": "Plane-wave PAW r²SCAN, at a cutoff of 390 eV, with no spin–orbit coupling, zero-point energy, tunnelling or entropy. The periodic cell has 357 sites and one defect, 14.3 Å from its images. Its size is fixed, as are the atoms at its second interface, 14.9 Å away through the TiSi2 and 10.3 Å on the other side. The perfect crystal's cell has 96 sites, and meshes that are about as dense. The perfect crystal's lowest form was also relaxed in r²SCAN in a cell of 384 sites. That changes its lowest energy by -0.21 eV in r²SCAN, and the segregation energies count from there. PBEsol and RPBE take r²SCAN's change. The perfect crystal's barriers are still the smaller cell's. A learned potential proposed the defect's forms and the hops between them, some of several atoms at once, from 4.5 Å into the TiSi2, where heights are negative, to 1.0 Å beyond the interface. An optimiser of ours then relaxed on r²SCAN's forces the forms that might be lowest, and the forms and saddles of the lowest routes, aiming at 0.03 eV/Å, on 2 k-points and with a Gaussian smearing of 0.25 eV. Those runs had no spin. For some lesser hop it found only a path that stays under the route's top, and no saddle. Hops in which atoms pass from site to site in a ring round the cell, or that take an antisite about half its width from the rest of the defect, were left out. Each relaxed hop was traced from end to end, in steps that move no atom by more than about 1 Å, so a short one may have no points but its ends and its top. No frequencies were calculated. Each energy is a single point on 16 k-points, with a search for lower electronic states, extrapolated from a smearing of 0.15 eV. There the program solves a few k-points and interpolates to the rest, and the search's trials take a coarser mesh. The other methods are such single points on r²SCAN's deciding structures, on 16 k-points, scaled to their own volume of TiSi2: PBEsol (390 eV, lengths × 0.996) and RPBE (390 eV, lengths × 1.0114). Lengths, charges and moments are r²SCAN's. A route is a chain of hops that carries the defect on without end, at least partly along the named direction, and its migration barrier is its highest point over that defect's lowest form. Forms with Ti on the other element's site, beside an extra atom of that, were sought too, and a barrier counts from one if it's lowest. Hops to them weren't sought systematically, though any that turned up count, and that atom wasn't followed away. The clean interface has the crystal's composition, and a strongly bound defect may mean that a real one doesn't. Each migration barrier counts from the lowest state in its own cell, so where the interface binds the mover it can have a higher one than the crystal and still carry more.", "known_errors": "In random cases without a gap, a second search, twice as hard and on another potential, changed the easiest direction's value by 0.03 eV on average (2% of the mean value), and by over 0.1 eV in 4 of 32, and the other direction's by 0.02 eV on average (1% of the mean value), and by over 0.1 eV in 3 of 32. In tests, mostly of metals' grain boundaries, a new search in a cell of about twice the area changed the easiest direction's value by 0.15 eV on average (8% of the mean value), and by over 0.1 eV in 7 of 12, and the other direction's by 0.13 eV on average (6% of the mean value), and by over 0.1 eV in 3 of 11. One ordered boundary or interface at 0 K isn't a real one, which is more disordered and has many routes. ", "lab_check": "This sort missed its lab check, of activation energies along wires' interfaces. Differences between liners or caps were off by 0.39 eV, or 128% of their measured size. Real liners and caps are often amorphous, and ours are crystals.", "clean_interface": {"method": "r²SCAN", "surface_cells_of_wire_and_partner": [3, 7], "angle_between_their_shortest_lattice_vectors_deg": 10.7, "wire_strain_percent": 0, "partner_principal_strains_percent": [1.6, 1.0], "wire_thickness_A": 14.9, "partner_thickness_A": 10.3, "wire_atoms_in_a_full_layer": 9, "wire_atoms_added_at_the_interface": 0, "wires_outer_layers": [{"atoms": 9, "spacing_from_the_partners_first_layer_A": 2.26}], "pairs_across_the_interface": {"Si-C": {"shortest_A": 3.11}, "Si-Si": {"shortest_A": 2.36, "within_2.66_A": {"pairs_per_nm2": 10.2, "mean_A": 2.51}}, "Ti-C": {"shortest_A": 2.49, "within_2.83_A": {"pairs_per_nm2": 3.4, "mean_A": 2.57}}, "Ti-Si": {"shortest_A": 2.61, "within_3.25_A": {"pairs_per_nm2": 15.3, "mean_A": 2.81}}}, "work_of_separation_J_m2": 2.83, "parted_face": "The faces keep the interface's own arrangement or number of atoms, so they aren't both perfect.", "work_of_adhesion_against_a_perfect_face_J_m2": 2.8, "work_of_parting_one_layer_within_the_wire_J_m2": 2.85, "found_by": "learned potentials' searches over translations and the number of the wire's formula units, with the lowest forms relaxed in r²SCAN. The orientation and termination were chosen, and the interface was kept sharp.", "antisites": "The clean interface already has Ti on a site of the crystal's Si (0.8 Å from the plane) and Si on a site of the crystal's Ti (1.4 Å from the plane). Sites here are named by their atoms in the clean cell. So a guest or vacancy in such an atom's place is really on the other sublattice, and its binding includes that antisite's removal, while the other element in its place restores the crystal's order."}, "doubts": ["This cell has three times the area of our usual one for this interface, in which a defect can join its own image, so other movers' values in that one aren't strictly comparable.", "Some of these results are doubtful; see the notes after them."], "in_the_perfect_crystal": [{"defect": "the Ti interstitial", "searched": {"PET-MAD": {"starts": 174, "forms": 8, "paths": 549}, "r²SCAN": {"forms": 6, "paths": 5, "further_tops_looked_at": 14}}, "forms": [{"form": "A", "atoms_between_sites": ["Si", "Si", "Ti"], "Ti_atom_farthest_off_a_site": {"neighbours_A": {"Si": [2.4, 2.4, 2.67, 2.67, 2.69, 2.69], "Ti": [2.5, 2.51]}, "next_atom_beyond_those_A": 3.35, "Voronoi_volume_A3": 14.2, "from_the_nearest_Ti_site_A": 2.32, "Bader_charge_e": 0.91}, "host_atoms_well_off_their_sites": 3, "over_the_lowest_form_eV": {"r²SCAN": 0.0}}, {"form": "B", "antisites": ["Ti on Si"], "atoms_between_sites": ["Si", "Si"], "Ti_atom_farthest_off_a_site": {"neighbours_A": {"Si": [2.36, 2.42, 2.47, 2.73, 2.76, 2.79, 2.93], "Ti": [2.45, 2.76, 2.81, 2.83]}, "next_atom_beyond_those_A": 3.5, "Voronoi_volume_A3": 13.5, "from_the_nearest_Ti_site_A": 2.3, "Bader_charge_e": 0.97}, "host_atoms_well_off_their_sites": 3, "over_the_lowest_form_eV": {"r²SCAN": 0.46}}, {"form": "C", "antisites": ["Ti on Si"], "atoms_between_sites": ["Si", "Si"], "Ti_atom_farthest_off_a_site": {"neighbours_A": {"Si": [2.56, 2.58, 2.66, 2.67, 2.75, 2.91, 3.05, 3.13, 3.25], "Ti": [2.57, 2.65, 2.67, 2.89, 2.89]}, "next_atom_beyond_those_A": 4.05, "Voronoi_volume_A3": 14.2, "from_the_nearest_Ti_site_A": 2.44}, "host_atoms_well_off_their_sites": 3, "over_the_lowest_form_eV": {"r²SCAN": 0.47}}, {"form": "D", "antisites": ["Ti on Si"], "atoms_between_sites": ["Si", "Si"], "Ti_atom_farthest_off_a_site": {"neighbours_A": {"Si": [2.47, 2.61, 2.63, 2.64, 2.65, 2.85, 2.86], "Ti": [2.56, 2.58, 2.61, 2.93, 2.97]}, "next_atom_beyond_those_A": 3.4, "Voronoi_volume_A3": 13.6, "from_the_nearest_Ti_site_A": 2.35}, "host_atoms_well_off_their_sites": 3, "over_the_lowest_form_eV": {"r²SCAN": 0.49}}, {"form": "E", "antisites": ["Ti on Si"], "atoms_between_sites": ["Si", "Si"], "Ti_atom_farthest_off_a_site": {"neighbours_A": {"Si": [2.37, 2.48, 2.53, 2.66, 2.74], "Ti": [2.52, 2.58, 2.72, 2.79]}, "next_atom_beyond_those_A": 3.12, "Voronoi_volume_A3": 13.7, "from_the_nearest_Ti_site_A": 2.37}, "host_atoms_well_off_their_sites": 3, "over_the_lowest_form_eV": {"r²SCAN": 0.75}}, {"form": "F", "atoms_between_sites": ["Si", "Si", "Ti"], "Ti_atom_farthest_off_a_site": {"neighbours_A": {"Si": [2.38, 2.43, 2.6, 2.67, 2.74, 2.98], "Ti": [2.42, 2.6]}, "next_atom_beyond_those_A": 3.14, "Voronoi_volume_A3": 14.7, "from_the_nearest_Ti_site_A": 2.17}, "host_atoms_well_off_their_sites": 3, "over_the_lowest_form_eV": {"r²SCAN": 1.16}}], "main_hops": [{"hop": 1, "between_forms": ["A", "B"], "atoms_that_move_A": [["Ti", 1.14], ["Si", 1.06], ["Si", 1.06]], "Ti_at_the_top": {"neighbours_A": {"Si": [2.35, 2.41, 2.52, 2.77, 2.83], "Ti": [2.44, 2.68, 2.86, 2.95]}, "next_atom_beyond_those_A": 2.99, "Voronoi_volume_A3": 13.8, "Bader_charge_e": 0.94}, "top_over_its_two_ends_eV": {"r²SCAN": [0.53, 0.06]}, "top_over_the_lowest_form_eV": {"r²SCAN": 0.53}}, {"hop": 2, "between_forms": ["E", "C"], "atoms_that_move_A": [["Si", 1.26], ["Si", 1.23], ["Si", 0.93]], "Si_at_the_top": {"neighbours_A": {"Si": [2.24, 2.28, 2.41, 2.7], "Ti": [2.44, 2.54, 2.61, 2.72]}, "next_atom_beyond_those_A": 2.95, "Voronoi_volume_A3": 12.9, "Bader_charge_e": -0.85}, "top_over_its_two_ends_eV": {"r²SCAN": [0.09, 0.37]}, "top_over_the_lowest_form_eV": {"r²SCAN": 0.84}}, {"hop": 3, "between_forms": ["B", "C"], "atoms_that_move_A": [["Si", 1.98], ["Si", 1.62], ["Si", 1.29], ["Si", 0.99], ["Ti", 0.95]], "Si_at_the_top": {"neighbours_A": {"Si": [2.21, 2.24, 2.29, 2.32], "Ti": [2.52, 2.55, 2.59, 2.83]}, "next_atom_beyond_those_A": 3.37, "Voronoi_volume_A3": 12.3, "Bader_charge_e": -0.99}, "top_over_its_two_ends_eV": {"r²SCAN": [0.58, 0.57]}, "top_over_the_lowest_form_eV": {"r²SCAN": 1.04}}, {"hop": 4, "between_forms": ["A", "E"], "atoms_that_move_A": [["Si", 1.9], ["Ti", 1.16], ["Si", 1.13], ["Si", 1.01]], "Si_at_the_top": {"neighbours_A": {"Si": [2.24, 2.33, 2.58], "Ti": [2.42, 2.42, 2.54, 2.78]}, "next_atom_beyond_those_A": 2.95, "Voronoi_volume_A3": 13.3}, "top_over_its_two_ends_eV": {"r²SCAN": [1.08, 0.33]}, "top_over_the_lowest_form_eV": {"r²SCAN": 1.08}}], "lowest_route_in_any_direction": {"hops_in_a_repeat": 8, "repeat_A": 4.88, "highest_hop": 4, "migration_barrier_eV": {"r²SCAN": 1.08, "PBEsol": 1.09, "RPBE": 0.95}}}], "at_the_interface": [{"defect": "the Ti interstitial", "searched": {"PET-MAD": {"starts": 354, "forms": 88, "paths": 1084}, "r²SCAN": {"forms": 14, "paths": 5, "further_tops_looked_at": 12}}, "forms": [{"form": "A", "atoms_between_sites": ["Si", "Si", "Ti"], "Ti_atom_farthest_off_a_site": {"height_A": -0.66, "neighbours_A": {"C": [2.39], "Si": [2.47, 2.47, 2.5, 2.51, 2.55, 2.79, 2.91, 3.02], "Ti": [2.96]}, "next_atom_beyond_those_A": 3.16, "Voronoi_volume_A3": 14.3, "from_the_nearest_Ti_site_A": 2.96, "Bader_charge_e": 1.17}, "host_atoms_well_off_their_sites": 3, "over_the_lowest_form_eV": {"r²SCAN": 0.0}}, {"form": "B", "antisites": ["Ti on Si"], "atoms_between_sites": ["Si", "Si"], "Ti_atom_farthest_off_a_site": {"height_A": -1.47, "neighbours_A": {"Si": [2.35, 2.42, 2.47, 2.59, 2.66, 2.72, 2.78, 2.87], "Ti": [2.48, 3.01, 3.02]}, "next_atom_beyond_those_A": 3.63, "Voronoi_volume_A3": 13.4, "from_the_nearest_Ti_site_A": 2.19, "moment_muB": 0.27}, "host_atoms_well_off_their_sites": 3, "over_the_lowest_form_eV": {"r²SCAN": 0.09}}, {"form": "C", "antisites": ["Ti on Si"], "atoms_between_sites": ["Si"], "Ti_atom_farthest_off_a_site": {"height_A": -1.27, "neighbours_A": {"Si": [2.49, 2.57, 2.57, 2.63, 2.71, 2.75, 2.78, 2.94], "Ti": [2.77, 2.85]}, "next_atom_beyond_those_A": 3.2, "Voronoi_volume_A3": 14.9, "from_the_nearest_Ti_site_A": 2.7, "Bader_charge_e": 1.18}, "host_atoms_well_off_their_sites": 2, "over_the_lowest_form_eV": {"r²SCAN": 0.2}}, {"form": "D", "antisites": ["Ti on Si"], "atoms_between_sites": ["Si", "Si"], "Ti_atom_farthest_off_a_site": {"height_A": -1.29, "neighbours_A": {"Si": [2.48, 2.54, 2.57, 2.57, 2.63, 2.86, 2.88, 2.92], "Ti": [2.71, 2.89]}, "next_atom_beyond_those_A": 3.21, "Voronoi_volume_A3": 14.9, "from_the_nearest_Ti_site_A": 2.62}, "host_atoms_well_off_their_sites": 3, "over_the_lowest_form_eV": {"r²SCAN": 0.3}}, {"form": "E", "antisites": ["Ti on Si"], "atoms_between_sites": ["Si", "Si", "Si"], "Ti_atom_farthest_off_a_site": {"height_A": -1.2, "neighbours_A": {"Si": [2.46, 2.53, 2.6, 2.66, 2.69, 2.76, 2.78, 2.88], "Ti": [2.67, 2.8, 3.15], "C": [3.14]}, "next_atom_beyond_those_A": 3.51, "Voronoi_volume_A3": 14.6, "from_the_nearest_Ti_site_A": 2.4}, "host_atoms_well_off_their_sites": 4, "over_the_lowest_form_eV": {"r²SCAN": 0.44}}, {"form": "F", "atoms_between_sites": ["Si", "Si", "Si", "Ti"], "Ti_atom_farthest_off_a_site": {"height_A": -2.87, "neighbours_A": {"Si": [2.59, 2.63, 2.64, 2.67, 2.67, 2.73, 2.76, 2.84, 3.26], "Ti": [2.69, 2.92, 2.98, 3.06]}, "next_atom_beyond_those_A": 3.48, "Voronoi_volume_A3": 14.8, "from_the_nearest_Ti_site_A": 2.46}, "host_atoms_well_off_their_sites": 3, "over_the_lowest_form_eV": {"r²SCAN": 0.57}}, {"form": "G", "atoms_between_sites": ["Si", "Ti"], "Ti_atom_farthest_off_a_site": {"height_A": -2.72, "neighbours_A": {"Si": [2.39, 2.47, 2.5, 2.51, 2.53, 2.62], "Ti": [2.55]}, "next_atom_beyond_those_A": 2.96, "Voronoi_volume_A3": 13.9, "from_the_nearest_Ti_site_A": 2.19, "Bader_charge_e": 1.08}, "host_atoms_well_off_their_sites": 2, "over_the_lowest_form_eV": {"r²SCAN": 0.65}}, {"form": "H", "atoms_between_sites": ["Si", "Si", "Si", "Ti"], "Ti_atom_farthest_off_a_site": {"height_A": -1.03, "neighbours_A": {"Si": [2.5, 2.51, 2.56, 2.71, 2.73, 2.73, 2.83, 3.01], "C": [2.76]}, "next_atom_beyond_those_A": 3.13, "Voronoi_volume_A3": 15.5, "from_the_nearest_Ti_site_A": 2.91}, "host_atoms_well_off_their_sites": 2, "over_the_lowest_form_eV": {"r²SCAN": 0.69}}, {"form": "I", "atoms_between_sites": ["Si", "Ti"], "Ti_atom_farthest_off_a_site": {"height_A": -0.5, "neighbours_A": {"Si": [2.26, 2.32, 2.46, 2.56, 2.6, 2.63, 2.8], "C": [2.26]}, "next_atom_beyond_those_A": 2.89, "Voronoi_volume_A3": 13.3, "from_the_nearest_Ti_site_A": 3.11}, "host_atoms_well_off_their_sites": 2, "over_the_lowest_form_eV": {"r²SCAN": 0.84}}, {"form": "J", "atoms_between_sites": ["Si", "Si", "Ti"], "Ti_atom_farthest_off_a_site": {"height_A": -0.74, "neighbours_A": {"Si": [2.45, 2.47, 2.54, 2.64, 2.7, 2.74, 2.79, 2.87, 2.88], "C": [2.46], "Ti": [2.94, 3.04]}, "next_atom_beyond_those_A": 3.37, "Voronoi_volume_A3": 14.2, "from_the_nearest_Ti_site_A": 2.82}, "host_atoms_well_off_their_sites": 3, "over_the_lowest_form_eV": {"r²SCAN": 0.85}}, {"form": "K", "atoms_between_sites": ["Si", "Si", "Si", "Ti"], "Ti_atom_farthest_off_a_site": {"height_A": -0.94, "neighbours_A": {"Si": [2.43, 2.5, 2.64, 2.66, 2.66, 2.74], "Ti": [2.65, 2.69], "C": [2.67]}, "next_atom_beyond_those_A": 3.04, "Voronoi_volume_A3": 14.7, "from_the_nearest_Ti_site_A": 2.31, "Bader_charge_e": 0.98}, "host_atoms_well_off_their_sites": 3, "over_the_lowest_form_eV": {"r²SCAN": 0.95}}, {"form": "L", "atoms_between_sites": ["Si", "Si", "Ti"], "Ti_atom_farthest_off_a_site": {"height_A": -1.18, "neighbours_A": {"Si": [2.45, 2.46, 2.68, 2.69, 2.71, 2.76, 2.83], "Ti": [2.66, 2.73, 2.82]}, "next_atom_beyond_those_A": 3.18, "Voronoi_volume_A3": 14.6, "from_the_nearest_Ti_site_A": 2.58, "Bader_charge_e": 0.94}, "host_atoms_well_off_their_sites": 2, "over_the_lowest_form_eV": {"r²SCAN": 1.09}}, {"form": "M", "atoms_between_sites": ["Si", "Ti"], "Ti_atom_farthest_off_a_site": {"height_A": -0.32, "neighbours_A": {"Si": [2.29, 2.38, 2.44, 2.52, 2.58, 2.64, 2.77], "C": [2.56, 2.7]}, "next_atom_beyond_those_A": 3.08, "Voronoi_volume_A3": 13.5, "from_the_nearest_Ti_site_A": 3.03}, "host_atoms_well_off_their_sites": 1, "over_the_lowest_form_eV": {"r²SCAN": 1.19}}, {"form": "N", "atoms_between_sites": ["Si", "Si", "Si", "Ti"], "Ti_atom_farthest_off_a_site": {"height_A": -0.58, "neighbours_A": {"C": [2.36], "Si": [2.44, 2.46, 2.48, 2.48, 2.64, 2.88, 2.91], "Ti": [2.77, 2.89]}, "next_atom_beyond_those_A": 3.0, "Voronoi_volume_A3": 14.1, "from_the_nearest_Ti_site_A": 2.45, "Bader_charge_e": 1.02}, "host_atoms_well_off_their_sites": 2, "over_the_lowest_form_eV": {"r²SCAN": 1.48}}], "main_hops": [{"hop": 1, "between_forms": ["M", "I"], "atoms_that_move_A": [["Ti", 1.59], ["Si", 1.21]], "Ti_at_the_top": {"height_A": -0.54, "neighbours_A": {"Si": [2.32, 2.37, 2.48, 2.51, 2.52], "C": [2.48]}, "next_atom_beyond_those_A": 2.78, "Voronoi_volume_A3": 14.1}, "top_over_its_two_ends_eV": {"r²SCAN": [0.18, 0.52]}, "top_over_the_lowest_form_eV": {"r²SCAN": 1.37}}, {"hop": 2, "between_forms": ["I", "L"], "atoms_that_move_A": [["Ti", 2.03], ["Si", 1.88], ["Si", 1.65]], "Ti_at_the_top": {"height_A": -0.65, "neighbours_A": {"Si": [2.33, 2.38, 2.42, 2.45, 2.6, 2.77], "C": [2.54], "Ti": [2.66]}, "next_atom_beyond_those_A": 3.01, "Voronoi_volume_A3": 13.5}, "top_over_its_two_ends_eV": {"r²SCAN": [1.14, 0.89]}, "top_over_the_lowest_form_eV": {"r²SCAN": 1.99}}, {"hop": 3, "between_forms": ["K", "N"], "atoms_that_move_A": [["Si", 2.04], ["Si", 1.56], ["Si", 1.25], ["Si", 1.03], ["Ti", 1.0]], "Si_at_the_top": {"height_A": -2.4, "neighbours_A": {"Si": [2.28, 2.29, 2.33, 2.75], "Ti": [2.44, 2.48, 2.69, 2.81]}, "next_atom_beyond_those_A": 2.99, "Voronoi_volume_A3": 13.3, "Bader_charge_e": -0.61, "moment_muB": 0.0}, "top_over_its_two_ends_eV": {"r²SCAN": [1.46, 0.93]}, "top_over_the_lowest_form_eV": {"r²SCAN": 2.4}}, {"hop": 4, "between_forms": ["K", "J"], "atoms_that_move_A": [["Ti", 2.48], ["Si", 2.14], ["Si", 1.27], ["Si", 0.84], ["Si", 0.81]], "Ti_at_the_top": {"height_A": -1.34, "neighbours_A": {"Si": [2.4, 2.42, 2.42, 2.67, 2.67, 2.93], "Ti": [2.51, 2.68, 2.81]}, "next_atom_beyond_those_A": 3.36, "Voronoi_volume_A3": 14.2, "Bader_charge_e": 0.88, "moment_muB": 0.35}, "top_over_its_two_ends_eV": {"r²SCAN": [1.49, 1.59]}, "top_over_the_lowest_form_eV": {"r²SCAN": 2.44}}], "lowest_route_along_[110]": {"hops_in_a_repeat": 7, "repeat_A": {"[110]": 7.16, "the normal to [110]": 4.13}, "highest_hop": 4, "migration_barrier_eV": {"r²SCAN": 2.44, "PBEsol": 2.48, "RPBE": 2.27}}, "lowest_route_along_the_normal_to_[110]": {"hops_in_a_repeat": 7, "repeat_A": {"[110]": 7.16, "the normal to [110]": 4.13}, "highest_hop": 4, "migration_barrier_eV": {"r²SCAN": 2.44, "PBEsol": 2.48, "RPBE": 2.27}}}], "result": {"in the perfect crystal": {"migration_barrier_eV": {"r²SCAN": 1.08, "PBEsol": 1.09, "RPBE": 0.95}}, "along [110]": {"migration_barrier_eV": {"r²SCAN": 2.44, "PBEsol": 2.48, "RPBE": 2.27}}, "along the normal to [110]": {"migration_barrier_eV": {"r²SCAN": 2.44, "PBEsol": 2.48, "RPBE": 2.27}}, "segregation_energy_eV_negative_if_bound": {"r²SCAN": -1.96, "PBEsol": -2.13, "RPBE": -1.97}, "easiest_top_over_the_lowest_state_in_the_perfect_crystal_eV": {"r²SCAN": 0.48, "PBEsol": 0.35, "RPBE": 0.31}, "easiest_direction_less_the_perfect_crystal_eV": {"r²SCAN": 1.36, "PBEsol": 1.39, "RPBE": 1.32}, "agreement": "The methods agree on the sign. In r²SCAN, PBEsol and RPBE the migration barrier is higher along the interface. They span 0.07 eV, or 5% of the largest.", "with_the_segregation_energy_counted": {"about": "That difference plus the segregation energy is the change in the activation energy of the flux that this defect carries, while it's dilute and in equilibrium with the perfect crystal. A strongly bound one soon fills its sites, and then gains less. Another defect may carry more.", "easiest_direction_less_the_perfect_crystal_eV": {"r²SCAN": -0.6, "PBEsol": -0.74, "RPBE": -0.64}, "agreement": "The methods agree on the sign. In r²SCAN, PBEsol and RPBE that flux has a lower activation energy along the interface. They span 0.14 eV, or 19% of the largest."}, "log10_rates": {"about": "The common logarithm of (kT/h) exp(−E/kT), per second, with that migration barrier as E. The prefactor is assumed, and entropies and correlation are left out, so it may be off by a few powers of ten. It's for a defect that is already there.", "at_100_C": {"easiest direction": {"r²SCAN": -20.1, "PBEsol": -20.6, "RPBE": -17.8, "spread": 2.8}, "perfect crystal": {"r²SCAN": -1.7, "PBEsol": -1.8, "RPBE": 0.1, "spread": 1.9}}, "at_400_C": {"easiest direction": {"r²SCAN": -5.1, "PBEsol": -5.4, "RPBE": -3.8, "spread": 1.6}, "perfect crystal": {"r²SCAN": 5.1, "PBEsol": 5.0, "RPBE": 6.0, "spread": 1.0}}}}, "structures": {"of": "the Ti interstitial, at the interface, relaxed in r²SCAN", "cell_A": [[-14.273, 0.0, 0.0], [-7.073, -12.3972, 0.0], [-0.29, -1.2874, 25.1803]], "interface_at_z_A": 12.59, "symbols": "Si Si Si Si Si Si Si Si Si Si Si Si Si C C C C C C C Si Si Si Si Si Si Si Si Si Si Si Si Si C C C C C C C Si Si Si Si Si Si Si Si Si Si Si Si Si C C C C C C C Ti Ti Ti Ti Ti Ti Ti Ti Ti Si Si Si Si Si Si Si Si Si Si Si Si Si Si Si Si Si Si Si Si Si Si Si Si Si Si Si Si Si Si Si Si Si Si Si Si Si Si Si Si Si C C C C C C C Si Si Si Si Si Si Si C C C C C C C Si Si Si Si Si Si Si C C C C C C C Si Si Si Si Si Si Si Si Si Si Si Si Si Si Si Si Si Si Si Si Si Si Si Si Si Si Si Si Si Si Si Si Si Si Si Si Si Si Si Si Si Si Si C C C C C C C Si Si Si Si Si Si Si C C C C C C C Si Si Si Si Si Si Si C C C C C C C Si Si Si Si Si Si Si Si Si Si Si Si Si Si Si Si Si Si Si Si Si Si Si Si Si Si Si Si Si Si Si Si Si Si Si Si Si Si Si Si Si Si Si C C C C C C C Si Si Si Si Si Si Si C C C C C C C Si Si Si Si Si Si Si C C C C C C C Si Si Ti Ti Ti Ti Ti Ti Ti Ti Ti Ti Ti Ti Ti Ti Ti Ti Ti Ti Ti Ti Ti Ti Ti Ti Ti Ti Ti Ti Ti Ti Ti Ti Ti Ti Ti Ti Ti Ti Ti Ti Ti Ti Ti Ti Ti Ti Ti Ti Ti Ti Ti Ti Ti Ti Ti", "lowest_form_A": [[-13.3, -6.24, 23.76], [-11.46, -4.65, 23.83], [-8.52, -5.58, 23.83], [-13.18, -8.67, 23.82], [-17.4, -5.46, 23.84], [-15.61, -3.85, 23.72], [-14.26, -8.3, 21.26], [-18.36, -4.75, 21.3], [-12.22, -5.95, 21.26], [-15.29, -5.35, 21.24], [-16.35, -2.41, 21.26], [-10.21, -3.6, 21.3], [-13.28, -2.98, 21.22], [-13.95, -6.49, 21.86], [-10.88, -7.12, 21.79], [-11.9, -4.14, 21.94], [-14.96, -3.62, 21.86], [-8.8, -4.77, 21.93], [-16.99, -5.98, 21.94], [-20.08, -5.34, 21.94], [-6.18, -2.11, 23.76], [-4.34, -0.52, 23.83], [-1.41, -1.44, 23.83], [-6.07, -4.54, 23.82], [-10.29, -1.33, 23.84], [-8.49, 0.29, 23.72], [-7.14, -4.17, 21.26], [-11.25, -0.62, 21.3], [-5.1, -1.82, 21.26], [-8.18, -1.22, 21.24], [-9.24, 1.72, 21.26], [-3.09, 0.54, 21.3], [-6.16, 1.15, 21.22], [-6.84, -2.36, 21.86], [-3.76, -2.99, 21.79], [-4.78, -0.01, 21.94], [-7.85, 0.52, 21.86], [-1.69, -0.64, 21.93], [-9.88, -1.85, 21.94], [-12.97, -1.21, 21.94], [0.93, 2.02, 23.76], [2.78, 3.62, 23.83], [5.71, 2.69, 23.83], [1.05, -0.41, 23.82], [-3.17, 2.8, 23.84], [-1.38, 4.42, 23.72], [-0.02, -0.04, 21.26], [-4.13, 3.52, 21.3], [2.01, 2.32, 21.26], [-1.06, 2.91, 21.24], [-2.12, 5.86, 21.26], [4.02, 4.67, 21.3], [0.96, 5.28, 21.22], [0.28, 1.77, 21.86], [3.36, 1.15, 21.79], [2.33, 4.12, 21.94], [-0.73, 4.65, 21.86], [5.43, 3.49, 21.93], [-2.76, 2.28, 21.94], [-5.85, 2.92, 21.94], [-13.32, -2.92, 23.76], [-15.58, -7.21, 23.67], [-10.88, -7.13, 23.97], [-6.21, 1.21, 23.76], [-8.46, -3.07, 23.67], [-3.76, -2.99, 23.97], [0.91, 5.34, 23.76], [-1.34, 1.06, 23.67], [3.35, 1.14, 23.97], [-11.85, -5.2, 0.88], [-11.77, -2.31, 0.76], [-14.24, -1.04, 0.79], [-14.13, -6.52, 0.77], [-16.57, -5.28, 0.73], [-16.52, -2.35, 0.89], [-11.8, -6.56, 2.91], [-9.46, -5.14, 2.91], [-14.18, -2.4, 2.86], [-19.01, -5.18, 2.91], [-16.52, -6.54, 2.91], [-14.25, -5.17, 2.84], [-17.82, -3.12, 5.03], [-10.64, -4.47, 5.03], [-13.08, -3.11, 5.04], [-20.12, -4.5, 5.04], [-15.42, -7.28, 5.0], [-15.36, -4.43, 5.0], [-17.79, -4.46, 7.17], [-15.5, -3.11, 7.16], [-13.03, -4.46, 7.14], [-10.72, -3.11, 7.11], [-8.24, -4.47, 7.12], [-13.05, -7.3, 7.1], [-16.61, -5.24, 9.22], [-16.6, -2.34, 9.35], [-11.9, -5.22, 9.38], [-11.81, -2.48, 9.3], [-14.41, -0.93, 9.34], [-14.1, -6.36, 9.01], [-18.72, -5.28, 11.51], [-16.71, -6.63, 11.36], [-11.42, -6.49, 11.45], [-14.0, -2.57, 11.56], [-18.34, -4.77, 13.78], [-15.25, -5.28, 13.72], [-16.3, -2.53, 13.76], [-12.17, -5.99, 13.72], [-13.28, -2.96, 13.82], [-14.22, -8.26, 13.74], [-10.13, -3.54, 13.71], [-18.02, -3.01, 14.41], [-14.92, -3.59, 14.48], [-8.79, -4.78, 14.26], [-11.86, -4.17, 14.28], [-20.03, -5.34, 14.43], [-13.91, -6.5, 14.34], [-16.94, -5.93, 14.38], [-16.96, -5.94, 16.26], [-13.9, -6.53, 16.24], [-14.94, -3.58, 16.32], [-18.01, -3.0, 16.28], [-11.87, -4.17, 16.23], [-20.04, -5.35, 16.29], [-8.81, -4.77, 16.21], [-16.65, -4.17, 16.9], [-13.56, -4.76, 16.87], [-14.62, -1.8, 16.89], [-10.5, -5.33, 16.87], [-18.67, -6.54, 16.86], [-12.55, -7.71, 16.88], [-15.6, -7.14, 16.84], [-15.62, -7.13, 18.74], [-12.55, -7.71, 18.77], [-13.58, -4.77, 18.75], [-16.66, -4.17, 18.77], [-10.52, -5.34, 18.76], [-18.67, -6.54, 18.76], [-14.63, -1.8, 18.76], [-15.3, -5.36, 19.36], [-12.23, -5.93, 19.37], [-13.26, -2.99, 19.36], [-16.32, -2.39, 19.37], [-10.18, -3.59, 19.4], [-18.36, -4.78, 19.39], [-14.25, -8.3, 19.37], [-14.2, -5.12, 11.44], [-14.21, -7.46, 11.0], [-4.74, -1.08, 0.88], [-4.66, 1.82, 0.75], [-7.13, 3.08, 0.79], [-7.01, -2.39, 0.77], [-9.46, -1.14, 0.74], [-9.4, 1.78, 0.89], [-4.68, -2.42, 2.91], [-2.35, -1.01, 2.91], [-7.07, 1.72, 2.86], [-11.9, -1.04, 2.91], [-9.41, -2.4, 2.91], [-7.14, -1.04, 2.85], [-10.7, 1.01, 5.05], [-3.52, -0.35, 5.03], [-5.97, 1.0, 5.02], [-13.01, -0.34, 5.05], [-8.31, -3.14, 5.01], [-8.25, -0.32, 5.02], [-10.7, -0.33, 7.19], [-8.4, 1.0, 7.16], [-5.91, -0.36, 7.11], [-3.6, 1.02, 7.11], [-1.16, -0.31, 7.13], [-5.94, -3.17, 7.14], [-9.55, -1.15, 9.24], [-9.47, 1.77, 9.41], [-4.85, -1.14, 9.33], [-4.88, 1.5, 9.2], [-7.16, 2.96, 9.48], [-7.06, -2.44, 9.17], [-11.57, -1.28, 11.52], [-9.58, -2.6, 11.33], [-4.05, -2.19, 11.36], [-7.19, 1.33, 11.45], [-11.2, -0.65, 13.78], [-8.11, -1.18, 13.72], [-9.21, 1.61, 13.74], [-5.05, -1.83, 13.68], [-6.14, 1.18, 13.76], [-7.06, -4.17, 13.71], [-2.99, 0.6, 13.61], [-10.9, 1.12, 14.43], [-7.79, 0.56, 14.43], [-1.66, -0.67, 14.24], [-4.73, -0.02, 14.25], [-12.88, -1.24, 14.46], [-6.76, -2.39, 14.33], [-9.8, -1.8, 14.38], [-9.83, -1.81, 16.26], [-6.78, -2.4, 16.24], [-7.82, 0.56, 16.28], [-10.89, 1.14, 16.28], [-4.75, -0.03, 16.19], [-12.91, -1.23, 16.31], [-1.69, -0.64, 16.19], [-9.52, -0.04, 16.89], [-6.45, -0.63, 16.85], [-7.48, 2.34, 16.84], [-3.4, -1.21, 16.83], [-11.54, -2.41, 16.88], [-5.43, -3.58, 16.9], [-8.48, -3.0, 16.85], [-8.49, -3.0, 18.75], [-5.43, -3.58, 18.78], [-6.47, -0.64, 18.74], [-9.54, -0.04, 18.77], [-3.41, -1.21, 18.74], [-11.54, -2.41, 18.77], [-7.5, 2.34, 18.74], [-8.18, -1.23, 19.35], [-5.11, -1.79, 19.36], [-6.14, 1.14, 19.35], [-9.19, 1.74, 19.36], [-3.08, 0.54, 19.39], [-11.23, -0.65, 19.39], [-7.13, -4.16, 19.38], [-7.11, -1.18, 11.42], [-6.6, -3.72, 11.3], [2.38, 3.06, 0.89], [2.46, 5.94, 0.76], [-0.01, 7.22, 0.8], [0.1, 1.75, 0.78], [-2.34, 2.99, 0.73], [-2.29, 5.91, 0.89], [2.43, 1.71, 2.92], [4.76, 3.12, 2.92], [0.06, 5.86, 2.87], [-4.78, 3.09, 2.89], [-2.28, 1.73, 2.9], [-0.01, 3.09, 2.86], [-3.59, 5.16, 5.02], [3.6, 3.78, 5.05], [1.15, 5.14, 5.06], [-5.9, 3.78, 5.0], [-1.2, 1.0, 5.01], [-1.13, 3.82, 5.02], [-3.63, 3.8, 7.13], [-1.27, 5.17, 7.18], [1.22, 3.78, 7.16], [3.53, 5.13, 7.15], [5.98, 3.79, 7.13], [1.14, 0.98, 7.17], [-2.36, 3.26, 9.1], [-2.43, 5.92, 9.38], [2.26, 3.02, 9.39], [2.46, 5.81, 9.32], [-0.19, 7.24, 9.4], [-0.01, 1.72, 9.23], [-3.56, 2.27, 10.94], [-1.39, 1.4, 11.31], [3.02, 1.93, 11.42], [0.12, 5.72, 11.52], [-3.93, 3.58, 13.75], [-0.97, 2.98, 13.74], [-2.08, 5.76, 13.77], [2.06, 2.29, 13.68], [0.94, 5.32, 13.8], [0.1, -0.05, 13.76], [4.08, 4.74, 13.7], [-3.76, 5.3, 14.5], [-0.69, 4.69, 14.48], [5.41, 3.47, 14.26], [2.36, 4.11, 14.27], [-5.74, 2.96, 14.3], [0.36, 1.74, 14.34], [-2.66, 2.32, 14.36], [-2.71, 2.32, 16.24], [0.34, 1.73, 16.24], [-0.71, 4.69, 16.32], [-3.77, 5.28, 16.32], [2.35, 4.1, 16.22], [-5.77, 2.94, 16.21], [5.41, 3.49, 16.2], [-2.41, 4.08, 16.9], [0.67, 3.5, 16.87], [-0.39, 6.47, 16.89], [3.72, 2.92, 16.84], [-4.43, 1.73, 16.83], [1.69, 0.55, 16.9], [-1.36, 1.12, 16.84], [-1.38, 1.13, 18.74], [1.68, 0.55, 18.78], [0.65, 3.49, 18.75], [-2.43, 4.09, 18.78], [3.71, 2.92, 18.75], [-4.43, 1.73, 18.74], [-0.4, 6.47, 18.76], [-1.07, 2.9, 19.36], [2.0, 2.34, 19.37], [0.97, 5.27, 19.36], [-2.08, 5.87, 19.37], [4.04, 4.68, 19.4], [-4.12, 3.48, 19.39], [-0.02, -0.03, 19.38], [0.03, 3.25, 11.51], [0.72, 0.03, 11.45], [-14.19, -3.78, 0.62], [-9.51, -3.76, 0.73], [-18.86, -3.81, 0.74], [-11.84, -3.75, 2.91], [-14.19, -7.92, 2.9], [-16.59, -3.82, 2.89], [-13.04, -5.86, 5.0], [-15.42, -1.73, 5.01], [-17.77, -5.86, 5.04], [-10.67, -5.85, 7.17], [-13.11, -1.73, 7.22], [-15.44, -5.85, 7.06], [-19.0, -3.84, 9.38], [-14.23, -3.76, 9.29], [-9.53, -3.84, 9.19], [-11.87, -3.93, 11.64], [-8.95, -5.11, 11.7], [-16.48, -3.91, 11.38], [-7.08, 0.34, 0.62], [-2.39, 0.37, 0.73], [-11.74, 0.32, 0.74], [-4.72, 0.37, 2.9], [-7.07, -3.79, 2.91], [-9.48, 0.31, 2.9], [-5.92, -1.74, 5.0], [-8.3, 2.39, 5.01], [-10.66, -1.71, 5.03], [-3.55, -1.72, 7.17], [-5.99, 2.39, 7.17], [-8.31, -1.74, 7.11], [-11.92, 0.31, 9.42], [-7.17, 0.18, 9.24], [-2.44, 0.38, 9.24], [-4.82, 0.16, 11.66], [-1.71, -1.01, 11.72], [-9.43, 0.14, 11.4], [0.04, 4.48, 0.62], [4.73, 4.5, 0.73], [-4.62, 4.46, 0.73], [2.39, 4.5, 2.92], [0.05, 0.34, 2.91], [-2.35, 4.45, 2.9], [1.2, 2.4, 5.02], [-1.19, 6.52, 5.01], [-3.55, 2.41, 5.01], [3.57, 2.4, 7.22], [1.15, 6.52, 7.24], [-1.2, 2.42, 7.1], [-4.82, 4.42, 9.34], [0.02, 4.49, 9.29], [4.8, 4.45, 9.24], [2.36, 4.41, 11.62], [5.36, 3.27, 11.77], [-2.34, 4.39, 11.41], [-5.62, 3.22, 11.93]], "top_of_the_easiest_route_A": [[-13.3, -6.24, 23.76], [-11.46, -4.65, 23.83], [-8.52, -5.58, 23.83], [-13.18, -8.67, 23.82], [-17.4, -5.46, 23.84], [-15.61, -3.85, 23.72], [-14.26, -8.3, 21.26], [-18.36, -4.75, 21.3], [-12.22, -5.95, 21.26], [-15.29, -5.35, 21.24], [-16.35, -2.41, 21.26], [-10.21, -3.6, 21.3], [-13.28, -2.98, 21.22], [-13.95, -6.49, 21.86], [-10.88, -7.12, 21.79], [-11.9, -4.14, 21.94], [-14.96, -3.62, 21.86], [-8.8, -4.77, 21.93], [-16.99, -5.98, 21.94], [-20.08, -5.34, 21.94], [-6.18, -2.11, 23.76], [-4.34, -0.52, 23.83], [-1.41, -1.44, 23.83], [-6.07, -4.54, 23.82], [-10.29, -1.33, 23.84], [-8.49, 0.29, 23.72], [-7.14, -4.17, 21.26], [-11.25, -0.62, 21.3], [-5.1, -1.82, 21.26], [-8.18, -1.22, 21.24], [-9.24, 1.72, 21.26], [-3.09, 0.54, 21.3], [-6.16, 1.15, 21.22], [-6.84, -2.36, 21.86], [-3.76, -2.99, 21.79], [-4.78, -0.01, 21.94], [-7.85, 0.52, 21.86], [-1.69, -0.64, 21.93], [-9.88, -1.85, 21.94], [-12.97, -1.21, 21.94], [0.93, 2.02, 23.76], [2.78, 3.62, 23.83], [5.71, 2.69, 23.83], [1.05, -0.41, 23.82], [-3.17, 2.8, 23.84], [-1.38, 4.42, 23.72], [-0.02, -0.04, 21.26], [-4.13, 3.52, 21.3], [2.01, 2.32, 21.26], [-1.06, 2.91, 21.24], [-2.12, 5.86, 21.26], [4.02, 4.67, 21.3], [0.96, 5.28, 21.22], [0.28, 1.77, 21.86], [3.36, 1.15, 21.79], [2.33, 4.12, 21.94], [-0.73, 4.65, 21.86], [5.43, 3.49, 21.93], [-2.76, 2.28, 21.94], [-5.85, 2.92, 21.94], [-13.32, -2.92, 23.76], [-15.58, -7.21, 23.67], [-10.88, -7.13, 23.97], [-6.21, 1.21, 23.76], [-8.46, -3.07, 23.67], [-3.76, -2.99, 23.97], [0.91, 5.34, 23.76], [-1.34, 1.06, 23.67], [3.35, 1.14, 23.97], [-11.85, -5.2, 0.89], [-11.77, -2.31, 0.76], [-14.24, -1.03, 0.8], [-14.12, -6.51, 0.78], [-16.56, -5.26, 0.74], [-16.51, -2.34, 0.89], [-11.79, -6.54, 2.92], [-9.46, -5.13, 2.92], [-14.16, -2.39, 2.87], [-19.0, -5.16, 2.89], [-16.51, -6.52, 2.91], [-14.23, -5.16, 2.86], [-17.8, -3.09, 5.03], [-10.62, -4.45, 5.04], [-13.07, -3.1, 5.06], [-20.1, -4.45, 5.0], [-15.41, -7.23, 5.03], [-15.34, -4.44, 5.02], [-17.81, -4.43, 7.17], [-15.46, -3.12, 7.14], [-13.01, -4.45, 7.17], [-10.69, -3.1, 7.14], [-8.23, -4.44, 7.14], [-13.07, -7.24, 7.17], [-16.73, -5.21, 9.27], [-16.5, -2.37, 9.27], [-11.91, -5.19, 9.36], [-11.77, -2.45, 9.32], [-14.38, -0.98, 9.44], [-14.2, -6.49, 9.23], [-19.31, -3.52, 11.89], [-16.33, -6.8, 11.46], [-11.19, -6.31, 11.41], [-14.11, -2.58, 11.54], [-18.28, -4.78, 13.76], [-15.22, -5.32, 13.74], [-16.32, -2.5, 13.75], [-12.17, -5.98, 13.68], [-13.29, -2.95, 13.8], [-14.16, -8.32, 13.72], [-10.14, -3.54, 13.71], [-17.99, -3.0, 14.45], [-14.92, -3.59, 14.46], [-8.81, -4.81, 14.25], [-11.87, -4.16, 14.27], [-20.01, -5.36, 14.41], [-13.88, -6.54, 14.34], [-16.9, -5.94, 14.41], [-16.95, -5.95, 16.28], [-13.9, -6.55, 16.25], [-14.95, -3.59, 16.3], [-18.0, -3.0, 16.29], [-11.88, -4.18, 16.22], [-20.03, -5.36, 16.27], [-8.82, -4.78, 16.2], [-16.64, -4.18, 16.91], [-13.57, -4.77, 16.86], [-14.62, -1.81, 16.88], [-10.52, -5.35, 16.84], [-18.66, -6.55, 16.86], [-12.54, -7.72, 16.9], [-15.59, -7.15, 16.86], [-15.61, -7.14, 18.75], [-12.55, -7.72, 18.78], [-13.59, -4.78, 18.75], [-16.66, -4.18, 18.78], [-10.52, -5.35, 18.75], [-18.66, -6.55, 18.75], [-14.64, -1.8, 18.76], [-15.3, -5.37, 19.36], [-12.23, -5.93, 19.37], [-13.26, -3.0, 19.36], [-16.32, -2.4, 19.37], [-10.19, -3.6, 19.4], [-18.36, -4.79, 19.39], [-14.25, -8.3, 19.38], [-14.19, -5.19, 11.45], [-13.65, -7.81, 11.33], [-4.73, -1.06, 0.88], [-4.65, 1.83, 0.76], [-7.12, 3.11, 0.79], [-7.01, -2.37, 0.77], [-9.45, -1.13, 0.73], [-9.4, 1.79, 0.88], [-4.67, -2.41, 2.91], [-2.34, -0.99, 2.92], [-7.06, 1.75, 2.86], [-11.88, -1.03, 2.91], [-9.4, -2.39, 2.9], [-7.12, -1.02, 2.84], [-10.69, 1.03, 5.03], [-3.5, -0.31, 5.03], [-5.95, 1.08, 5.03], [-12.99, -0.34, 5.04], [-8.29, -3.12, 5.0], [-8.23, -0.27, 5.0], [-10.66, -0.3, 7.16], [-8.38, 1.05, 7.16], [-5.93, -0.27, 7.09], [-3.58, 1.07, 7.13], [-1.11, -0.3, 7.13], [-5.93, -3.12, 7.09], [-9.5, -1.08, 9.22], [-9.48, 1.79, 9.36], [-4.84, -0.91, 9.24], [-4.67, 1.77, 9.3], [-7.29, 3.18, 9.41], [-6.99, -2.19, 9.05], [-11.6, -1.13, 11.5], [-9.61, -2.49, 11.37], [-3.72, -1.81, 11.14], [-6.96, 1.58, 11.53], [-11.22, -0.65, 13.79], [-8.14, -1.17, 13.72], [-9.2, 1.6, 13.76], [-5.09, -1.9, 13.7], [-6.17, 1.16, 13.79], [-7.06, -4.19, 13.68], [-3.03, 0.6, 13.69], [-10.9, 1.11, 14.43], [-7.81, 0.53, 14.46], [-1.68, -0.65, 14.26], [-4.76, -0.06, 14.25], [-12.91, -1.22, 14.44], [-6.82, -2.41, 14.34], [-9.83, -1.8, 14.39], [-9.85, -1.82, 16.26], [-6.8, -2.42, 16.24], [-7.83, 0.54, 16.31], [-10.89, 1.13, 16.28], [-4.76, -0.05, 16.21], [-12.92, -1.22, 16.3], [-1.7, -0.64, 16.2], [-9.53, -0.05, 16.9], [-6.45, -0.65, 16.86], [-7.5, 2.32, 16.88], [-3.4, -1.21, 16.85], [-11.55, -2.42, 16.87], [-5.43, -3.59, 16.89], [-8.49, -3.02, 16.85], [-8.5, -3.01, 18.75], [-5.44, -3.58, 18.77], [-6.47, -0.65, 18.75], [-9.55, -0.05, 18.77], [-3.41, -1.22, 18.75], [-11.55, -2.42, 18.76], [-7.52, 2.33, 18.76], [-8.18, -1.24, 19.36], [-5.11, -1.8, 19.37], [-6.14, 1.14, 19.36], [-9.2, 1.74, 19.37], [-3.07, 0.54, 19.4], [-11.24, -0.66, 19.39], [-7.14, -4.17, 19.38], [-7.06, -0.95, 11.44], [-7.18, -3.38, 11.0], [2.38, 3.07, 0.88], [2.47, 5.96, 0.75], [-0.0, 7.23, 0.79], [0.11, 1.75, 0.77], [-2.33, 3.0, 0.74], [-2.28, 5.92, 0.89], [2.44, 1.72, 2.91], [4.78, 3.14, 2.91], [0.06, 5.87, 2.86], [-4.78, 3.11, 2.91], [-2.28, 1.74, 2.91], [-0.01, 3.11, 2.85], [-3.57, 5.18, 5.04], [3.61, 3.8, 5.01], [1.17, 5.16, 5.02], [-5.88, 3.83, 5.05], [-1.18, 1.02, 5.02], [-1.12, 3.84, 5.01], [-3.56, 3.84, 7.18], [-1.26, 5.16, 7.15], [1.22, 3.79, 7.11], [3.54, 5.18, 7.1], [5.98, 3.84, 7.15], [1.19, 1.0, 7.13], [-2.39, 3.05, 9.23], [-2.36, 5.94, 9.37], [2.31, 3.03, 9.32], [2.34, 5.66, 9.15], [-0.06, 7.13, 9.41], [0.09, 1.75, 9.16], [-4.44, 3.02, 11.5], [-2.46, 1.66, 11.36], [3.03, 1.91, 11.38], [0.17, 5.68, 11.48], [-4.1, 3.49, 13.78], [-1.0, 2.94, 13.71], [-2.09, 5.74, 13.75], [2.07, 2.27, 13.68], [0.99, 5.31, 13.75], [0.07, -0.04, 13.74], [4.11, 4.75, 13.66], [-3.78, 5.25, 14.42], [-0.67, 4.67, 14.42], [5.44, 3.46, 14.25], [2.39, 4.09, 14.25], [-5.79, 2.9, 14.43], [0.35, 1.73, 14.33], [-2.7, 2.33, 14.38], [-2.73, 2.32, 16.26], [0.34, 1.73, 16.24], [-0.71, 4.67, 16.28], [-3.78, 5.26, 16.28], [2.36, 4.09, 16.2], [-5.8, 2.9, 16.29], [5.42, 3.48, 16.2], [-2.41, 4.08, 16.89], [0.67, 3.5, 16.85], [-0.39, 6.45, 16.86], [3.72, 2.91, 16.84], [-4.43, 1.71, 16.86], [1.68, 0.55, 16.9], [-1.37, 1.12, 16.84], [-1.38, 1.13, 18.74], [1.68, 0.55, 18.78], [0.65, 3.49, 18.74], [-2.43, 4.09, 18.77], [3.71, 2.91, 18.75], [-4.43, 1.72, 18.76], [-0.4, 6.46, 18.75], [-1.07, 2.9, 19.35], [2.0, 2.34, 19.37], [0.97, 5.27, 19.36], [-2.08, 5.87, 19.37], [4.04, 4.67, 19.4], [-4.12, 3.47, 19.39], [-0.02, -0.04, 19.38], [0.06, 3.07, 11.42], [0.59, 0.53, 11.27], [-14.18, -3.77, 0.62], [-9.5, -3.76, 0.73], [-18.84, -3.8, 0.73], [-11.83, -3.74, 2.92], [-14.18, -7.9, 2.92], [-16.57, -3.8, 2.9], [-13.01, -5.83, 5.03], [-15.4, -1.72, 5.01], [-17.76, -5.82, 5.02], [-10.65, -5.82, 7.19], [-13.07, -1.71, 7.24], [-15.43, -5.83, 7.15], [-19.01, -3.69, 9.32], [-14.24, -3.8, 9.31], [-9.44, -3.77, 9.23], [-11.87, -3.84, 11.62], [-8.89, -5.0, 11.78], [-16.49, -3.85, 11.39], [-7.06, 0.36, 0.62], [-2.38, 0.38, 0.73], [-11.73, 0.33, 0.74], [-4.72, 0.4, 2.91], [-7.06, -3.77, 2.9], [-9.46, 0.33, 2.89], [-5.9, -1.69, 4.99], [-8.29, 2.43, 5.02], [-10.64, -1.7, 5.03], [-3.53, -1.68, 7.16], [-5.98, 2.45, 7.22], [-8.31, -1.69, 7.07], [-11.86, 0.33, 9.37], [-7.09, 0.41, 9.28], [-2.39, 0.34, 9.21], [-4.75, 0.38, 11.55], [-1.61, -0.76, 11.81], [-9.36, 0.21, 11.39], [0.05, 4.49, 0.62], [4.73, 4.51, 0.73], [-4.62, 4.47, 0.74], [2.4, 4.52, 2.9], [0.06, 0.36, 2.91], [-2.35, 4.46, 2.9], [1.21, 2.42, 5.0], [-1.16, 6.55, 5.01], [-3.53, 2.45, 5.03], [3.59, 2.43, 7.16], [1.14, 6.56, 7.15], [-1.17, 2.43, 7.11], [-4.76, 4.5, 9.4], [-0.02, 4.4, 9.25], [4.68, 4.47, 9.24], [2.41, 4.29, 11.61], [5.42, 3.16, 11.74], [-2.21, 4.37, 11.38], [2.89, 6.73, 11.25]]}, "notes_on_the_results": {"doubts": ["For the Ti interstitial, in the perfect crystal: its route in any direction passes a form with an atom on another element's site, and such routes weren't sought systematically."]}, "run_times": ["search for forms and paths on the learned potential PET-MAD (358 atoms): 13,637 s on 60 vCPUs (Intel Xeon).", "r²SCAN relaxations of forms, paths and saddles in the DFT code, 22 runs (358 atoms): 144 to 3,789 s each on 16 vCPUs (AMD EPYC, AMD EPYC 9755, Intel Xeon, Intel Xeon 6975P-C).", "search for forms and paths on the learned potential PET-MAD, 6 runs (358 atoms): 11 to 1,138 s each on 32 vCPUs (AMD EPYC, Intel Xeon).", "r²SCAN single point, with a search for lower electronic states, in the DFT code, 21 runs (357 to 385 atoms): 75 to 119 s each on one H100.", "PBEsol stresses of the perfect crystal, for its lattice, in the DFT code (6 atoms): 76 s on 16 vCPUs (AMD EPYC).", "PBEsol single point, with a search for lower electronic states, in the DFT code, 4 runs (357 to 358 atoms): 41 to 55 s each on one H100.", "RPBE stresses of the perfect crystal, for its lattice, in the DFT code (6 atoms): 59 s on 16 vCPUs (AMD EPYC).", "RPBE single point, with a search for lower electronic states, in the DFT code, 4 runs (357 to 358 atoms): 48 to 69 s each on one H100.", "search for forms and paths on the learned potential PET-MAD, 7 runs (97 atoms): 2 to 2,618 s each on 8 vCPUs (AMD EPYC).", "r²SCAN relaxations of forms, paths and saddles in the DFT code, 13 runs (97 atoms): 58 to 871 s each on 8 vCPUs (AMD EPYC, AMD EPYC 9755, Intel Xeon).", "r²SCAN single point, with a search for lower electronic states, in the DFT code, 13 runs (96 to 97 atoms): 278 to 811 s each on 8 vCPUs (AMD EPYC, AMD EPYC 9755, Intel Xeon).", "PBEsol single point, with a search for lower electronic states, in the DFT code, 4 runs (96 to 97 atoms): 203 to 374 s each on 8 vCPUs (AMD EPYC, Intel Xeon).", "RPBE single point, with a search for lower electronic states, in the DFT code, 4 runs (96 to 97 atoms): 174 to 418 s each on 8 vCPUs (AMD EPYC, Intel Xeon).", "r²SCAN relaxation (97 atoms): 70 s on 8 vCPUs (AMD EPYC).", "r²SCAN relaxation (385 atoms): 18 s on one H100."]}